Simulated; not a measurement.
{"formula": "YCmO4", "space_group": "R-3m", "property": "plasma frequency and Fermi velocity", "method": {"name": "r²SCAN", "program": "The DFT code and BoltzTraP2 26.3.1", "known_error": "In our tests on 28 metals, its plasma frequencies missed the measured ones by 13% in the median and were mostly too high, most of all in the magnets Fe and FeSn, at 1.7 and 2.6 times the measured."}, "notes": ["BoltzTraP2 interpolated the bands from 2128 irreducible k-points. The sums over the Fermi surface are at 300 K, without spin–orbit coupling. The plasma frequency is Drude's, unscreened. All electrons are taken to have one mean free path λ, which isn't calculated. Correlations that make electrons heavier are left out.", "In reality an actinide's 5f bands are much changed by spin–orbit coupling and by correlation, which are left out, so these figures are only a rough guide wherever those bands reach the Fermi level.", "These are the figures of the magnetic order that is given, and can change much with that order.", "The remaining notes are on the crystal's structure and ground state.", "Nearly all the compounds of Cm from which the hull is built are copies of like elements' compounds, so a missing competing phase is likelier than usual.", "A partly filled 5f shell has several states in r²SCAN, and a calculation can end in one that is up to 0.1 eV per atom above the lowest, with another gap and another ranking of the magnetic orders.", "The ground state's moments on curium are the spins alone, without the orbital moments that spin–orbit coupling brings. The real moments on curium, and their order, may be quite different, or they may vanish.", "r²SCAN can choose the wrong magnetic order in a metal."], "caution": "The crystal's structure or ground state is in some doubt; see the notes after the results.", "values": {"plasma_frequency_eV": 1.78, "rms_fermi_velocity_1e5_m_per_s": 1.47, "resistivity_times_mean_free_path_1e-16_ohm_m2": 25.1, "lowest_plasma_frequency_eV": 1.27, "highest_plasma_frequency_eV": 1.99, "resistivity_times_mean_free_path_along_best_axis_1e-16_ohm_m2": 20.7, "resistivity_times_mean_free_path_along_worst_axis_1e-16_ohm_m2": 43.7, "spin_polarisation_of_current_percent": 100}, "structure": {"cell": {"a": 3.839, "c": 18.15}, "sites": [["Y", "3a", 0, 0, 0], ["Cm", "3b", 0, 0, 0.5], ["O", "6c", 0, 0, 0.1298], ["O", "6c", 0, 0, 0.3795]], "relaxed_in": "r²SCAN", "starting_structure": "a guess, made by putting other elements into another crystal's structure, with its cell estimated from like compounds, by learned potentials and a fit to DFT's volumes"}, "ground_state": {"method": "r²SCAN", "program": "dft", "energy_above_hull_meV_per_atom": 67, "magnetic_order": "ferromagnetic"}, "notes_on_the_results": {"notes": ["The plasma frequency is 1.99 eV in the ab plane and 1.27 along c, with a root mean square of 1.78.", "The resistivity times λ is 20.7 × 10⁻¹⁶ Ω m² in the ab plane and 43.7 along c, with a harmonic mean of 25.1.", "The mean plasma frequency is 1.78 eV for the majority spin and 0.00 eV for the minority spin, which add in squares. In these sums the two spins have 0.72 and 0.00 states per eV and atom. With one relaxation time, the current's spin polarisation is 100%, in favour of the majority spin.", "The remaining notes are on the crystal's structure and ground state.", "Another structure of this formula, one built by analogy with a form of SmYO₄, in space group Cm, lies 17 meV per atom below the crystal.", "r²SCAN puts the filled 5f levels of curium too high and the empty ones too low, which can close a gap, and then makes its magnetic order unreliable. Such salts are usually insulators, so the real crystal may well have a gap."]}, "run_times": {"this_property": ["r²SCAN single point with band energies, 9 runs (6 atoms, 1,600 k-points, spin-polarised): from 9 s (bands at 320 k-points) to 43 s (bands at 663 k-points) on 16 vCPUs, summing to 3.5 min.", "BoltzTraP2, band interpolation and Boltzmann transport, 4 runs (6 atoms, 4 bands): from 9 s (98 irreducible k-points) to 31 s (2,128 irreducible k-points) on 4 vCPUs (AMD EPYC), summing to 62 s.", "Together these used 60 vCPU-minutes."]}}